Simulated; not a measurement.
{"series": "The 180° wall on (100), in PbTiO₃ with about 17% of its Pb replaced, in arrangement 1", "what_changes": "the guests", "about": "These values are gathered from the members' own records, and the series may have further members that aren't given here. A pair of members is compared in the methods that have both. The methods disagree on it if two put it in opposite orders, each by more than any stated margin, and it's otherwise too close to tell if one is within that margin. Signs are counted likewise. A percentage is null where the mean size is within the margin. Agreement between methods doesn't show that they're right.", "quantities": [{"quantity": "the wall's energy, in mJ/m²", "methods_and_checks": ["Plane-wave PAW DFT at 0 K in the DFT code. The structures are r²SCAN+rVV10's, and the other methods are single points on those. No directly measured wall energy was found to check these against."], "members": [{"member": "Ca", "r²SCAN+rVV10": 237.0, "r²SCAN": 240.0, "PBEsol": 220.0, "LDA": 245.0, "HSE06": 258.0}, {"member": "Sr", "r²SCAN+rVV10": 133.0, "r²SCAN": 137.0, "PBEsol": 126.0, "LDA": 150.0, "HSE06": 155.0}], "agreement": {"margin": 10.0, "all methods": {"on_each_member's_sign": {"agree": 2, "disagree": 0}, "on_each_pair's_order": {"agree": 1, "disagree": 0}}, "r²SCAN against r²SCAN+rVV10": {"on_each_member's_sign": {"agree": 2, "disagree": 0}, "on_each_pair's_order": {"agree": 1, "disagree": 0}, "mean_difference": 3.5, "mean_absolute_difference_as_percent_of_the_mean_size": 1.9, "mean_absolute_difference_in_changes_between_members_as_percent_of_their_mean_size": 1.0}, "PBEsol against r²SCAN+rVV10": {"on_each_member's_sign": {"agree": 2, "disagree": 0}, "on_each_pair's_order": {"agree": 1, "disagree": 0}, "mean_difference": -12.0, "mean_absolute_difference_as_percent_of_the_mean_size": 6.5, "mean_absolute_difference_in_changes_between_members_as_percent_of_their_mean_size": 9.6}, "LDA against r²SCAN+rVV10": {"on_each_member's_sign": {"agree": 2, "disagree": 0}, "on_each_pair's_order": {"agree": 1, "disagree": 0}, "mean_difference": 12.5, "mean_absolute_difference_as_percent_of_the_mean_size": 6.8, "mean_absolute_difference_in_changes_between_members_as_percent_of_their_mean_size": 8.7}, "HSE06 against r²SCAN+rVV10": {"on_each_member's_sign": {"agree": 2, "disagree": 0}, "on_each_pair's_order": {"agree": 1, "disagree": 0}, "mean_difference": 21.5, "mean_absolute_difference_as_percent_of_the_mean_size": 11.6, "mean_absolute_difference_in_changes_between_members_as_percent_of_their_mean_size": 1.0}}}, {"quantity": "the mean barrier to one step of the wall, in mJ/m²", "methods_and_checks": ["Plane-wave PAW DFT at 0 K in the DFT code. The structures are r²SCAN+rVV10's, and the other methods are single points on those. These barriers are for a periodic cell, and none has been checked against a measurement. In AlN eight defects' effects on one changed by 100% of their mean size, on average, in a cell of twice the area. The wall was held flat, so that all the rows of atoms in one plane reverse together. A wall that moves row by row meets lower barriers."], "members": [{"member": "Ca", "r²SCAN+rVV10": 183.0, "r²SCAN": 189.0, "PBEsol": 182.0, "LDA": 197.0, "HSE06": 212.0}, {"member": "Sr", "r²SCAN+rVV10": 66.0, "r²SCAN": 69.0, "PBEsol": 66.0, "LDA": 74.0, "HSE06": 84.0}], "agreement": {"margin": 10.0, "all methods": {"on_each_member's_sign": {"agree": 2, "disagree": 0}, "on_each_pair's_order": {"agree": 1, "disagree": 0}}, "r²SCAN against r²SCAN+rVV10": {"on_each_member's_sign": {"agree": 2, "disagree": 0}, "on_each_pair's_order": {"agree": 1, "disagree": 0}, "mean_difference": 4.5, "mean_absolute_difference_as_percent_of_the_mean_size": 3.6, "mean_absolute_difference_in_changes_between_members_as_percent_of_their_mean_size": 2.6}, "PBEsol against r²SCAN+rVV10": {"on_each_member's_sign": {"agree": 2, "disagree": 0}, "on_each_pair's_order": {"agree": 1, "disagree": 0}, "mean_difference": -0.5, "mean_absolute_difference_as_percent_of_the_mean_size": 0.4, "mean_absolute_difference_in_changes_between_members_as_percent_of_their_mean_size": 0.9}, "LDA against r²SCAN+rVV10": {"on_each_member's_sign": {"agree": 2, "disagree": 0}, "on_each_pair's_order": {"agree": 1, "disagree": 0}, "mean_difference": 11.0, "mean_absolute_difference_as_percent_of_the_mean_size": 8.8, "mean_absolute_difference_in_changes_between_members_as_percent_of_their_mean_size": 5.1}, "HSE06 against r²SCAN+rVV10": {"on_each_member's_sign": {"agree": 2, "disagree": 0}, "on_each_pair's_order": {"agree": 1, "disagree": 0}, "mean_difference": 23.5, "mean_absolute_difference_as_percent_of_the_mean_size": 18.9, "mean_absolute_difference_in_changes_between_members_as_percent_of_their_mean_size": 9.4}}}]}